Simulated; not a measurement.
{"formula": "CaLa3Rh4O12", "space_group": "Pm", "property": "plasma frequency and Fermi velocity", "method": {"name": "r²SCAN", "program": "The DFT code and BoltzTraP2 26.3.1", "known_error": "In our tests on 28 metals, its plasma frequencies missed the measured ones by 13% in the median and were mostly too high, most of all in the magnets Fe and FeSn, at 1.7 and 2.6 times the measured."}, "notes": ["BoltzTraP2 interpolated the bands from 655 irreducible k-points. The sums over the Fermi surface are at 300 K, without spin–orbit coupling. The plasma frequency is Drude's, unscreened. All electrons are taken to have one mean free path λ, which isn't calculated. Correlations that make electrons heavier are left out.", "These are the figures of the magnetic order that is given, and can change much with that order.", "The remaining notes are on the crystal's structure and ground state.", "Without a U, r²SCAN can turn an insulating oxide or halide with moments into a metal.", "r²SCAN can give a metal moments that are too large, or that the real one lacks, and can choose the wrong order."], "caution": "The crystal's structure or ground state is in some doubt; see the notes after the results.", "values": {"plasma_frequency_eV": 1.04, "rms_fermi_velocity_1e5_m_per_s": 1.19, "resistivity_times_mean_free_path_1e-16_ohm_m2": 58.8, "lowest_plasma_frequency_eV": 0.73, "highest_plasma_frequency_eV": 1.36, "resistivity_times_mean_free_path_along_best_axis_1e-16_ohm_m2": 38.1, "resistivity_times_mean_free_path_along_worst_axis_1e-16_ohm_m2": 105, "spin_polarisation_of_current_percent": -94}, "structure": {"cell": {"a": 5.471, "b": 7.823, "c": 5.718, "beta": 89.96}, "sites": [["Ca", "1a", 0.0006, 0, -0.0016], ["La", "1a", 0.4655, 0, 0.5021], ["La", "1b", 0.495, 0.5, 0.6189], ["La", "1b", 0.967, 0.5, 0.1155], ["Rh", "2c", 0.4816, 0.245, 0.0611], ["Rh", "2c", 0.9814, 0.2457, 0.5613], ["O", "1a", 0.5884, 0, 0.0882], ["O", "1a", 0.888, 0, 0.603], ["O", "1b", 0.0697, 0.5, 0.5328], ["O", "1b", 0.3907, 0.5, 0.039], ["O", "2c", 0.1735, 0.1975, 0.2573], ["O", "2c", 0.2878, 0.205, 0.7601], ["O", "2c", 0.6776, 0.295, 0.3597], ["O", "2c", 0.7806, 0.3001, 0.8556]], "relaxed_in": "r²SCAN", "starting_structure": "a guess, made by putting other elements into another crystal's structure, and relaxing or resizing it with learned potentials"}, "ground_state": {"method": "r²SCAN", "program": "dft", "energy_above_hull_meV_per_atom": 5, "magnetic_order": "ferromagnetic", "kind_of_order_is_decided_in_this_method": false}, "notes_on_the_results": {"notes": ["The plasma frequency is 1.36 eV along b, 0.92 at 18° from [10−1] and 0.73 at 21° from [101], with a root mean square of 1.04.", "The resistivity times λ is 38.1 × 10⁻¹⁶ Ω m² along b, 65.3 at 13° from [10−1] and 105 at 15° from [101], with a harmonic mean of 58.8.", "The mean plasma frequency is 0.18 eV for the majority spin and 1.02 eV for the minority spin, which add in squares. In these sums the two spins have 0.02 and 0.33 states per eV and atom, with root-mean-square velocities of 0.83 and 1.21 × 10⁵ m/s. With one relaxation time, the current's spin polarisation is 94%, in favour of the minority spin.", "The remaining notes are on the crystal's structure and ground state.", "The magnetic order is undecided, since the lowest states are too close to rank with confidence.", "The ground state's Fermi level lies about 0.3 eV below a gap of about 0.6 eV, with 1 hole between them for every 20 atoms."]}, "run_times": {"this_property": ["r²SCAN single point with band energies, 6 runs (20 atoms, 400 k-points, spin-polarised): from 92 s (bands at 96 k-points) to 2.7 min (bands at 320 k-points) on 16 vCPUs (AMD EPYC), summing to 13 min.", "BoltzTraP2, band interpolation and Boltzmann transport, 3 runs (20 atoms, 11 bands): from 4 s (96 irreducible k-points) to 7 s (655 irreducible k-points) on 4 vCPUs (AMD EPYC), summing to 15 s.", "Together these used 3.5 vCPU-hours."]}}